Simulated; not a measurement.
{"formula": "Zr3Ti2Au3", "space_group": "P6_3/mcm", "property": "plasma frequency and Fermi velocity", "method": {"name": "r²SCAN", "program": "The DFT code and BoltzTraP2 26.3.1", "known_error": "In our tests on 28 metals, its plasma frequencies missed the measured ones by 13% in the median and were mostly too high, most of all in the magnets Fe and FeSn, at 1.7 and 2.6 times the measured."}, "notes": ["BoltzTraP2 interpolated the bands from 390 irreducible k-points. The sums over the Fermi surface are at 300 K, without spin–orbit coupling. The plasma frequency is Drude's, unscreened. All electrons are taken to have one mean free path λ, which isn't calculated. Correlations that make electrons heavier are left out.", "These are the figures of the magnetic order that is given, and can change much with that order."], "caution": "The crystal's structure or ground state is in some doubt; see the notes after the results.", "structure": {"cell": {"a": 8.332, "c": 5.126}, "sites": [["Zr", "6g", 0.2479, 0, 0.25], ["Ti", "4d", "1/3", "2/3", 0], ["Au", "6g", 0.5967, 0, 0.25]], "relaxed_in": "r²SCAN", "starting_structure": "a guess, made by putting other elements into another crystal's structure, and relaxing or resizing it with learned potentials"}, "values": {"plasma_frequency_eV": 2.1, "rms_fermi_velocity_1e5_m_per_s": 2.21, "resistivity_times_mean_free_path_1e-16_ohm_m2": 27.7, "lowest_plasma_frequency_eV": 1.46, "highest_plasma_frequency_eV": 3.0, "resistivity_times_mean_free_path_along_best_axis_1e-16_ohm_m2": 15.0, "resistivity_times_mean_free_path_along_worst_axis_1e-16_ohm_m2": 48.1, "spin_polarisation_of_current_percent": 6}, "ground_state": {"method": "r²SCAN", "program": "dft", "energy_above_hull_meV_per_atom": 12, "magnetic_order": "ferromagnetic"}, "notes_on_the_results": {"notes": ["The plasma frequency is 1.46 eV in the ab plane and 3.00 along c, with a root mean square of 2.10.", "The resistivity times λ is 48.1 × 10⁻¹⁶ Ω m² in the ab plane and 15.0 along c, with a harmonic mean of 27.7.", "The mean plasma frequency is 1.53 eV for the majority spin and 1.44 eV for the minority spin, which add in squares. In these sums the two spins have 0.48 and 0.18 states per eV and atom, with root-mean-square velocities of 1.90 and 2.88 × 10⁵ m/s. With one relaxation time, the current's spin polarisation is 6%, in favour of the majority spin.", "The remaining notes are on the crystal's structure and ground state.", "DFT often gives a metal weak moments that the real one lacks, so this one's may not be real."]}, "run_times": {"this_property": ["r²SCAN single point with band energies, 7 runs (16 atoms, 360 k-points, spin-polarised): from 30 s (bands at 35 k-points) to 95 s (bands at 320 k-points) on 16 vCPUs (Intel Xeon), summing to 8.0 min.", "BoltzTraP2, band interpolation and Boltzmann transport, 4 runs (16 atoms): from 5 s (24 bands, 35 irreducible k-points) to 7 s (27 bands, 390 irreducible k-points) on 4 vCPUs (AMD EPYC), summing to 24 s.", "Together these used 2.1 vCPU-hours."]}}